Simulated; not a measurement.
{"series": "Thermal ALD on Mo(321) with O3", "what_changes": "the metal's precursor", "about": "These values are gathered from the members' own records, and the series may have further members that aren't given here. A pair of members is compared in the methods that have both. The methods disagree on it if two put it in opposite orders, each by more than any stated margin, and it's otherwise too close to tell if one is within that margin. Signs are counted likewise. A percentage is null where the mean size is within the margin. Agreement between methods doesn't show that they're right.", "quantities": [{"quantity": "the lowest temperature at which the film grows, limited or not, in K", "methods_and_checks": ["Our own mean-field simulations of thermal ALD on one face of the film, every 25 °C from 50 to 650 °C, with rate constants from plane-wave DFT: rev-vdW-DF2's structures and vibrations, and each functional's single points. Doses are 10 Pa of the precursor for 2 s and 100 Pa of each co-reactant for 10 s. optB88-vdW is close kin to rev-vdW-DF2, and RPBE has no dispersion, which can give a molecule a false barrier to landing. The model has only the film's own surface and buries free carbon only where a quantity says so, so it can miss the decomposition that ends a real window. It assumes that by-products never return, so that an uphill cycle can run, that a dose of Si or B limits itself, and that just one layer of a compound film can react in a cycle, and mixes freely. It also assumes that H and a co-reactant's own species don't crowd the precursor's, though in DFT's layers they do. Many windows rest on that, so a note gives rev-vdW-DF2's value with shared crowding where it differs. Each cycle has its own list of steps, whose choice can change a carbon-bearing precursor's growth hundreds of times, and decide whether there is any. A full layer can jam, since a step's products need their whole size in it, which can give a false lack of growth. Growth can be very sensitive to those sizes: making one residue 7% smaller cut one cycle's a hundredfold, and giving fragments that differ only in H their own sizes, in place of one, moved some onsets by over 200 K, in several functionals alike. Growth counts as the film's where it's near its composition, the precursor doesn't go on depositing with its residues, and no one foreign solid stays favoured, with over one atom a nm² of its foreign elements on the face, through all the doses (in unlimited growth, the precursor's) of the last cycle, or of most of the last ones where they swing. One usually is after some dose, so a real film may be impure. Growth doesn't count as self-limited where a longer dose of the precursor, or of a co-reactant with Al or Zn, was found to raise the deposit steeply, to several layers. All four functionals put every checked deposition from a halide, a carbonyl or RuO4 too far uphill, by about half of its enthalpy's mean size, so a lack of growth, or etching, may be false even where they agree. This model missed our pass mark against published processes (70% of each outcome right, and temperatures within 50 K, better than guessing their median and 75% in order). So did an earlier version, whose cases guided its changes. It ran at its own doses, on flat faces, and is fitted to no case, but wasn't built blind to any. Growth counted, self-limited or not, at any temperature that the paper tried, unless one foreign solid stayed favoured. The figures are rev-vdW-DF2's. Its new cases are too few for a pass. Of 6 processes that grew the metal, it grew it in 3, but all of those are just old cases with one more dose. In 6 that grew an oxide or a nitride, it grew no metal, but nothing else either. For 7 precursors, its temperatures of decomposition were a mean 219 K from the published ones (42% of the absolute temperature; +162 K with its sign), or 120 K (23%; +40 K) if their carbon can become graphite, against 85 K for guessing their median. Many of the published ones are only upper bounds, and one is disputed. On the old cases, which are no test of the changes, it grew the metal in 19 of the 24 that did (RPBE in 4, and rev-vdW-DF2 in 2 if every adsorbate crowds every other), and wrongly in 3 of the 11 that didn't. It was off by 78 K (16%; +58 K) in 18 lowest reported temperatures of growth, against 47 K for guessing, and by 267 K (50%; +255 K) in 8 of decomposition, or 126 K (24%; +37 K) with graphite, against 86 K. Temperatures outside 50 to 650 °C count as those ends, and without graphite 9 of the 15 precursors didn't decompose below 650 °C. Most of the processes that grew the metal burn the ligands of Ru, Rh or Ir, and none confirms the model's growth from a chloride, or of a silicide or an aluminide. The model also missed our pass mark on published processes for Co, Cu, Ni, Pt, W and four nitrides, with no silicide or aluminide among them. They were listed beforehand, but the model was then changed after runs on closely related cycles, and a few weren't calculated. In rev-vdW-DF2 it grew the metal in 13 of 15 that did (7 if every adsorbate crowds every other, and 4 in RPBE), though two of those were only a Cu precursor's own decomposition. The count stayed at 13 until more of nitrogen's steps were added, which made it 14, but that came after these results had been seen, so the gain is no test. It grew the metal in just 2 of 12 more that had been set aside as poorer tests. It grew a conducting nitride in 2 of 10 that did, and only from 450 °C. Of 28 that gave an oxide, another nitride or nothing, it wrongly grew the conductor in 11 (4 with that crowding), and nothing in 14. With O₂ or O₃ as the only co-reactant, all 12 processes of Co, Cu, Ni and W really gave oxides, but it gave the metal in 7. It was off by a mean 122 K (23% of the absolute temperature; +89 K with its sign) in 11 lowest reported temperatures of growth, most of all on the nitrides, against 79 K for guessing their median. In 11 temperatures of decomposition, many only bounds and none on Cu or Ni, it was off by 264 K (51%; +264 K), or 135 K (26%; +84 K) with graphite, against 66 K. Those figures count as 650 °C the 2 that didn't grow below that, and the 7 that didn't decompose (1 with graphite)."], "members": [{"member": "Mo((CH3)3CN)2(N(CH3)2)2", "note": "None up to 923 K in RPBE. With shared crowding, none. At 400 °C rev-vdW-DF2 favours solid MoC after Mo((CH3)3CN)2(N(CH3)2)2, by 0.27 eV an atom; and MoO2 after O3, by 1.66 eV an atom. The model keeps such atoms on top, for another dose to remove, so a real film may be less pure, or that solid. With O2 or O3 alone, all 12 checked published processes of Co, Cu, Ni and W gave oxides, which can't grow in these cycles, so the growth of metallic Mo is probably false. In the model all sites are alike, and each fragment and top has the best place that was found, so on this face every site can act as the step's edge, and the terraces have no paths of their own. The precursor's carbon has no sink in the model's main runs, so any that stays shuts the face, and limits the growth by assumption. A lack of deposition by the precursor alone, or a window's upper end, is therefore no sign that it's stable. In the other limit, if its carbon can also become graphite with no barrier, which may be too easy, the precursor alone first goes on depositing at 325 °C in rev-vdW-DF2. Only bare C atoms and chains become graphite, so any other fragments can jam the face, and delay that by over 100 K. Near or below the simulated amounts of C* and O*, DFT's layers rebuild the face or react, so their saturation is unsure, and a real face may go on reacting.", "r²SCAN+rVV10": 673.0}, {"member": "Mo(C6H6)2", "note": "With shared crowding, none. At 375 °C rev-vdW-DF2 favours solid C after Mo(C6H6)2, by 0.42 eV an atom; and MoO2 after O3, by 1.68 eV an atom. The model keeps such atoms on top, for another dose to remove, so a real film may be less pure, or that solid. With O2 or O3 alone, all 12 checked published processes of Co, Cu, Ni and W gave oxides, which can't grow in these cycles, so the growth of metallic Mo is probably false. In the model all sites are alike, and each fragment and top has the best place that was found, so on this face every site can act as the step's edge, and the terraces have no paths of their own. As the precursor lands, a ligand already lets go of much of its hold on the metal, so its binding includes that, and its first barriers aren't those of the whole molecule. Whether a search finds such a form is partly chance, and can make similar precursors' binding differ by over 2 eV. The precursor's carbon has no sink in the model's main runs, so any that stays shuts the face, and limits the growth by assumption. A lack of deposition by the precursor alone, or a window's upper end, is therefore no sign that it's stable. In the other limit, if its carbon can also become graphite with no barrier, which may be too easy, the precursor alone first goes on depositing at 150 °C in rev-vdW-DF2. Only bare C atoms and chains become graphite, so any other fragments can jam the face, and delay that by over 100 K. MoO3 leaves as fast as its vapour pressure in the model allows at 300 to 350 °C in RPBE. That rate is an upper bound, and the pressure can be several powers of ten off, so any etching, onset or end of growth there is unsure. Near or below the simulated amounts of C* and O*, DFT's layers rebuild the face or react, so their saturation is unsure, and a real face may go on reacting.", "r²SCAN+rVV10": 673.0, "RPBE": 573.0}, {"member": "Mo(CH2CHCH2)Cp(CO)2", "note": "With shared crowding, none. How much of it would form wasn't calculated. At 350 °C rev-vdW-DF2 favours solid C after Mo(CH2CHCH2)Cp(CO)2, by 0.58 eV an atom; and MoO2 after O3, by 1.69 eV an atom. The model keeps such atoms on top, for another dose to remove, so a real film may be less pure, or that solid. With O2 or O3 alone, all 12 checked published processes of Co, Cu, Ni and W gave oxides, which can't grow in these cycles, so the growth of metallic Mo is probably false. In the model all sites are alike, and each fragment and top has the best place that was found, so on this face every site can act as the step's edge, and the terraces have no paths of their own. As the precursor lands, a ligand already lets go of much of its hold on the metal, so its binding includes that, and its first barriers aren't those of the whole molecule. Whether a search finds such a form is partly chance, and can make similar precursors' binding differ by over 2 eV. The precursor's carbon has no sink in the model's main runs, so any that stays shuts the face, and limits the growth by assumption. A lack of deposition by the precursor alone, or a window's upper end, is therefore no sign that it's stable. In the other limit, if its carbon can also become graphite with no barrier, which may be too easy, the precursor alone first goes on depositing at 150 °C in rev-vdW-DF2. Only bare C atoms and chains become graphite, so any other fragments can jam the face, and delay that by over 100 K. MoO3 leaves as fast as its vapour pressure in the model allows at 300 to 375 °C in RPBE. That rate is an upper bound, and the pressure can be several powers of ten off, so any etching, onset or end of growth there is unsure. At 150 °C in r²SCAN+rVV10 the cycles don't settle, but swing, and their mean is given. Such swings need the model's uniform layer, and may not be real. Up to 400 °C the film is etched as MoO3 in only some functionals (350 to 400 °C in RPBE), so that may be their error. At 350 °C that gas's vapour pressure is about 1e-16 Pa in rev-vdW-DF2, 1e-20 Pa in r²SCAN+rVV10, 1e-17 Pa in optB88-vdW and 1e-5 Pa in RPBE. Near or below the simulated amounts of C* and O*, DFT's layers rebuild the face or react, so their saturation is unsure, and a real face may go on reacting.", "rev-vdW-DF2": 573.0, "optB88-vdW": 573.0}, {"member": "Mo(CO)6", "note": "None up to 923 K in rev-vdW-DF2, r²SCAN+rVV10 and optB88-vdW. How much of it would form wasn't calculated. With O2 or O3 alone, all 12 checked published processes of Co, Cu, Ni and W gave oxides, which can't grow in these cycles, so the growth of metallic Mo is probably false. In the model all sites are alike, and each fragment and top has the best place that was found, so on this face every site can act as the step's edge, and the terraces have no paths of their own. The precursor's carbon has no sink in the model's main runs, so any that stays shuts the face, and limits the growth by assumption. A lack of deposition by the precursor alone, or a window's upper end, is therefore no sign that it's stable. In the other limit, if its carbon can also become graphite with no barrier, which may be too easy, the precursor alone first goes on depositing at 100 °C in rev-vdW-DF2. Only bare C atoms and chains become graphite, so any other fragments can jam the face, and delay that by over 100 K. MoO3 leaves as fast as its vapour pressure in the model allows at 300 to 375 °C in RPBE. That rate is an upper bound, and the pressure can be several powers of ten off, so any etching, onset or end of growth there is unsure. Near or below the simulated amounts of C* and O*, DFT's layers rebuild the face or react, so their saturation is unsure, and a real face may go on reacting."}, {"member": "Mo(N(CH3)2)4", "note": "None up to 923 K in RPBE. With shared crowding, none. How much of it would form wasn't calculated. At 375 °C rev-vdW-DF2 favours solid MoC after Mo(N(CH3)2)4, by 0.31 eV an atom; and MoO2 after O3, by 1.68 eV an atom. The model keeps such atoms on top, for another dose to remove, so a real film may be less pure, or that solid. With O2 or O3 alone, all 12 checked published processes of Co, Cu, Ni and W gave oxides, which can't grow in these cycles, so the growth of metallic Mo is probably false. In the model all sites are alike, and each fragment and top has the best place that was found, so on this face every site can act as the step's edge, and the terraces have no paths of their own. The precursor's carbon has no sink in the model's main runs, so any that stays shuts the face, and limits the growth by assumption. A lack of deposition by the precursor alone, or a window's upper end, is therefore no sign that it's stable. In the other limit, if its carbon can also become graphite with no barrier, which may be too easy, the precursor alone first goes on depositing at 300 °C in rev-vdW-DF2. Only bare C atoms and chains become graphite, so any other fragments can jam the face, and delay that by over 100 K. Near or below the simulated amounts of C* and O*, DFT's layers rebuild the face or react, so their saturation is unsure, and a real face may go on reacting.", "r²SCAN+rVV10": 673.0}, {"member": "Mo(PhEt)2", "note": "None up to 923 K in optB88-vdW and RPBE. With shared crowding, none. How much of it would form wasn't calculated. At 375 °C rev-vdW-DF2 favours solid MoC after Mo(PhEt)2, by 0.30 eV an atom; and MoO2 after O3, by 1.68 eV an atom. The model keeps such atoms on top, for another dose to remove, so a real film may be less pure, or that solid. With O2 or O3 alone, all 12 checked published processes of Co, Cu, Ni and W gave oxides, which can't grow in these cycles, so the growth of metallic Mo is probably false. In the model all sites are alike, and each fragment and top has the best place that was found, so on this face every site can act as the step's edge, and the terraces have no paths of their own. As the precursor lands, a ligand already lets go of much of its hold on the metal, so its binding includes that, and its first barriers aren't those of the whole molecule. Whether a search finds such a form is partly chance, and can make similar precursors' binding differ by over 2 eV. The precursor's carbon has no sink in the model's main runs, so any that stays shuts the face, and limits the growth by assumption. A lack of deposition by the precursor alone, or a window's upper end, is therefore no sign that it's stable. Only bare C atoms and chains become graphite, so any other fragments can jam the face, and delay that by over 100 K. MoO3 leaves as fast as its vapour pressure in the model allows at 300 to 375 °C in RPBE. That rate is an upper bound, and the pressure can be several powers of ten off, so any etching, onset or end of growth there is unsure. Growth counts as self-limited at 500 to 525 °C in RPBE, though it's unlimited at a lower temperature. Only thresholds tell the two apart, so it may still rise in step with the dose. Up to 400 °C the film is etched as MoO3 in only some functionals (375 °C in RPBE), so that may be their error. At 375 °C that gas's vapour pressure is about 1e-15 Pa in rev-vdW-DF2, 1e-18 Pa in r²SCAN+rVV10, 1e-16 Pa in optB88-vdW and 1e-4 Pa in RPBE. Near or below the simulated amounts of C* and O*, DFT's layers rebuild the face or react, so their saturation is unsure, and a real face may go on reacting."}, {"member": "MoCp(CO)2(NO)", "note": "With shared crowding, none. How much of it would form wasn't calculated. At 350 °C rev-vdW-DF2 favours solid C after MoCp(CO)2(NO), by 0.80 eV an atom; and MoO2 after O3, by 1.69 eV an atom. The model keeps such atoms on top, for another dose to remove, so a real film may be less pure, or that solid. With O2 or O3 alone, all 12 checked published processes of Co, Cu, Ni and W gave oxides, which can't grow in these cycles, so the growth of metallic Mo is probably false. In the model all sites are alike, and each fragment and top has the best place that was found, so on this face every site can act as the step's edge, and the terraces have no paths of their own. The precursor's carbon has no sink in the model's main runs, so any that stays shuts the face, and limits the growth by assumption. A lack of deposition by the precursor alone, or a window's upper end, is therefore no sign that it's stable. In the other limit, if its carbon can also become graphite with no barrier, which may be too easy, the precursor alone first goes on depositing at 525 °C in rev-vdW-DF2. Only bare C atoms and chains become graphite, so any other fragments can jam the face, and delay that by over 100 K. MoO3 leaves as fast as its vapour pressure in the model allows at 300 to 375 °C in RPBE. That rate is an upper bound, and the pressure can be several powers of ten off, so any etching, onset or end of growth there is unsure. Such swings need the model's uniform layer, and may not be real. Near or below the simulated amounts of C*, NO* and O*, DFT's layers rebuild the face or react, so their saturation is unsure, and a real face may go on reacting.", "rev-vdW-DF2": 573.0, "optB88-vdW": 598.0, "RPBE": 598.0}, {"member": "MoH2Cp2", "note": "With shared crowding, none. How much of it would form wasn't calculated. At 350 °C rev-vdW-DF2 favours solid C after MoH2Cp2, by 0.66 eV an atom; and MoO2 after O3, by 1.69 eV an atom. The model keeps such atoms on top, for another dose to remove, so a real film may be less pure, or that solid. With O2 or O3 alone, all 12 checked published processes of Co, Cu, Ni and W gave oxides, which can't grow in these cycles, so the growth of metallic Mo is probably false. In the model all sites are alike, and each fragment and top has the best place that was found, so on this face every site can act as the step's edge, and the terraces have no paths of their own. As the precursor lands, a ligand already lets go of much of its hold on the metal, so its binding includes that, and its first barriers aren't those of the whole molecule. Whether a search finds such a form is partly chance, and can make similar precursors' binding differ by over 2 eV. The precursor's carbon has no sink in the model's main runs, so any that stays shuts the face, and limits the growth by assumption. A lack of deposition by the precursor alone, or a window's upper end, is therefore no sign that it's stable. In the other limit, if its carbon can also become graphite with no barrier, which may be too easy, the precursor alone first goes on depositing at 150 °C in rev-vdW-DF2. Only bare C atoms and chains become graphite, so any other fragments can jam the face, and delay that by over 100 K. MoO3 leaves as fast as its vapour pressure in the model allows at 300 to 375 °C in RPBE. That rate is an upper bound, and the pressure can be several powers of ten off, so any etching, onset or end of growth there is unsure. At 100 °C in rev-vdW-DF2 the cycles don't settle, but swing, and their mean is given. Such swings need the model's uniform layer, and may not be real. Up to 400 °C the film is etched as MoO3 in only some functionals (350 to 400 °C in RPBE), so that may be their error. At 350 °C that gas's vapour pressure is about 1e-16 Pa in rev-vdW-DF2, 1e-20 Pa in r²SCAN+rVV10, 1e-17 Pa in optB88-vdW and 1e-5 Pa in RPBE. Near or below the simulated amounts of O*, DFT's layers rebuild the face or react, so their saturation is unsure, and a real face may go on reacting.", "rev-vdW-DF2": 573.0, "optB88-vdW": 573.0, "RPBE": 548.0}, {"member": "MoO2(acac)2", "note": "None up to 923 K in rev-vdW-DF2, r²SCAN+rVV10, optB88-vdW and RPBE. In the model all sites are alike, and each fragment and top has the best place that was found, so on this face every site can act as the step's edge, and the terraces have no paths of their own. As the precursor lands, a ligand already lets go of much of its hold on the metal, so its binding includes that, and its first barriers aren't those of the whole molecule. Whether a search finds such a form is partly chance, and can make similar precursors' binding differ by over 2 eV. The precursor's carbon has no sink in the model's main runs, so any that stays shuts the face, and limits the growth by assumption. A lack of deposition by the precursor alone, or a window's upper end, is therefore no sign that it's stable. In the other limit, if its carbon can also become graphite with no barrier, which may be too easy, the precursor alone first goes on depositing at 500 °C in rev-vdW-DF2. Only bare C atoms and chains become graphite, so any other fragments can jam the face, and delay that by over 100 K. Near or below the simulated amounts of C* and O*, DFT's layers rebuild the face or react, so their saturation is unsure, and a real face may go on reacting."}]}, {"quantity": "the lowest temperature at which the precursor by itself goes on depositing its metal, or a carbide, nitride, oxide or phosphide of it, in K", "methods_and_checks": ["Our own mean-field simulations of thermal ALD on one face of the film, every 25 °C from 50 to 650 °C, with rate constants from plane-wave DFT: rev-vdW-DF2's structures and vibrations, and each functional's single points. Doses are 10 Pa of the precursor for 2 s and 100 Pa of each co-reactant for 10 s. optB88-vdW is close kin to rev-vdW-DF2, and RPBE has no dispersion, which can give a molecule a false barrier to landing. The model has only the film's own surface and buries free carbon only where a quantity says so, so it can miss the decomposition that ends a real window. It assumes that by-products never return, so that an uphill cycle can run, that a dose of Si or B limits itself, and that just one layer of a compound film can react in a cycle, and mixes freely. It also assumes that H and a co-reactant's own species don't crowd the precursor's, though in DFT's layers they do. Many windows rest on that, so a note gives rev-vdW-DF2's value with shared crowding where it differs. Each cycle has its own list of steps, whose choice can change a carbon-bearing precursor's growth hundreds of times, and decide whether there is any. A full layer can jam, since a step's products need their whole size in it, which can give a false lack of growth. Growth can be very sensitive to those sizes: making one residue 7% smaller cut one cycle's a hundredfold, and giving fragments that differ only in H their own sizes, in place of one, moved some onsets by over 200 K, in several functionals alike. Growth counts as the film's where it's near its composition, the precursor doesn't go on depositing with its residues, and no one foreign solid stays favoured, with over one atom a nm² of its foreign elements on the face, through all the doses (in unlimited growth, the precursor's) of the last cycle, or of most of the last ones where they swing. One usually is after some dose, so a real film may be impure. Growth doesn't count as self-limited where a longer dose of the precursor, or of a co-reactant with Al or Zn, was found to raise the deposit steeply, to several layers. All four functionals put every checked deposition from a halide, a carbonyl or RuO4 too far uphill, by about half of its enthalpy's mean size, so a lack of growth, or etching, may be false even where they agree. This model missed our pass mark against published processes (70% of each outcome right, and temperatures within 50 K, better than guessing their median and 75% in order). So did an earlier version, whose cases guided its changes. It ran at its own doses, on flat faces, and is fitted to no case, but wasn't built blind to any. Growth counted, self-limited or not, at any temperature that the paper tried, unless one foreign solid stayed favoured. The figures are rev-vdW-DF2's. Its new cases are too few for a pass. Of 6 processes that grew the metal, it grew it in 3, but all of those are just old cases with one more dose. In 6 that grew an oxide or a nitride, it grew no metal, but nothing else either. For 7 precursors, its temperatures of decomposition were a mean 219 K from the published ones (42% of the absolute temperature; +162 K with its sign), or 120 K (23%; +40 K) if their carbon can become graphite, against 85 K for guessing their median. Many of the published ones are only upper bounds, and one is disputed. On the old cases, which are no test of the changes, it grew the metal in 19 of the 24 that did (RPBE in 4, and rev-vdW-DF2 in 2 if every adsorbate crowds every other), and wrongly in 3 of the 11 that didn't. It was off by 78 K (16%; +58 K) in 18 lowest reported temperatures of growth, against 47 K for guessing, and by 267 K (50%; +255 K) in 8 of decomposition, or 126 K (24%; +37 K) with graphite, against 86 K. Temperatures outside 50 to 650 °C count as those ends, and without graphite 9 of the 15 precursors didn't decompose below 650 °C. Most of the processes that grew the metal burn the ligands of Ru, Rh or Ir, and none confirms the model's growth from a chloride, or of a silicide or an aluminide. The model also missed our pass mark on published processes for Co, Cu, Ni, Pt, W and four nitrides, with no silicide or aluminide among them. They were listed beforehand, but the model was then changed after runs on closely related cycles, and a few weren't calculated. In rev-vdW-DF2 it grew the metal in 13 of 15 that did (7 if every adsorbate crowds every other, and 4 in RPBE), though two of those were only a Cu precursor's own decomposition. The count stayed at 13 until more of nitrogen's steps were added, which made it 14, but that came after these results had been seen, so the gain is no test. It grew the metal in just 2 of 12 more that had been set aside as poorer tests. It grew a conducting nitride in 2 of 10 that did, and only from 450 °C. Of 28 that gave an oxide, another nitride or nothing, it wrongly grew the conductor in 11 (4 with that crowding), and nothing in 14. With O₂ or O₃ as the only co-reactant, all 12 processes of Co, Cu, Ni and W really gave oxides, but it gave the metal in 7. It was off by a mean 122 K (23% of the absolute temperature; +89 K with its sign) in 11 lowest reported temperatures of growth, most of all on the nitrides, against 79 K for guessing their median. In 11 temperatures of decomposition, many only bounds and none on Cu or Ni, it was off by 264 K (51%; +264 K), or 135 K (26%; +84 K) with graphite, against 66 K. Those figures count as 650 °C the 2 that didn't grow below that, and the 7 that didn't decompose (1 with graphite)."], "members": [{"member": "Mo((CH3)3CN)2(N(CH3)2)2", "note": "No temperature can be given in rev-vdW-DF2, r²SCAN+rVV10, optB88-vdW and RPBE. In the model all sites are alike, and each fragment and top has the best place that was found, so on this face every site can act as the step's edge, and the terraces have no paths of their own. The precursor's carbon has no sink in the model's main runs, so any that stays shuts the face, and limits the growth by assumption. A lack of deposition by the precursor alone, or a window's upper end, is therefore no sign that it's stable. In the other limit, if its carbon can also become graphite with no barrier, which may be too easy, the precursor alone first goes on depositing at 325 °C in rev-vdW-DF2. Only bare C atoms and chains become graphite, so any other fragments can jam the face, and delay that by over 100 K. Near or below the simulated amounts of C*, DFT's layers rebuild the face or react, so their saturation is unsure, and a real face may go on reacting."}, {"member": "Mo(C6H6)2", "note": "No temperature can be given in rev-vdW-DF2 and r²SCAN+rVV10. In the model all sites are alike, and each fragment and top has the best place that was found, so on this face every site can act as the step's edge, and the terraces have no paths of their own. As the precursor lands, a ligand already lets go of much of its hold on the metal, so its binding includes that, and its first barriers aren't those of the whole molecule. Whether a search finds such a form is partly chance, and can make similar precursors' binding differ by over 2 eV. The precursor's carbon has no sink in the model's main runs, so any that stays shuts the face, and limits the growth by assumption. A lack of deposition by the precursor alone, or a window's upper end, is therefore no sign that it's stable. In the other limit, if its carbon can also become graphite with no barrier, which may be too easy, the precursor alone first goes on depositing at 150 °C in rev-vdW-DF2. Only bare C atoms and chains become graphite, so any other fragments can jam the face, and delay that by over 100 K. Near or below the simulated amounts of C*, DFT's layers rebuild the face or react, so their saturation is unsure, and a real face may go on reacting."}, {"member": "Mo(CH2CHCH2)Cp(CO)2", "note": "No temperature can be given in rev-vdW-DF2, r²SCAN+rVV10, optB88-vdW and RPBE. In the model all sites are alike, and each fragment and top has the best place that was found, so on this face every site can act as the step's edge, and the terraces have no paths of their own. As the precursor lands, a ligand already lets go of much of its hold on the metal, so its binding includes that, and its first barriers aren't those of the whole molecule. Whether a search finds such a form is partly chance, and can make similar precursors' binding differ by over 2 eV. The precursor's carbon has no sink in the model's main runs, so any that stays shuts the face, and limits the growth by assumption. A lack of deposition by the precursor alone, or a window's upper end, is therefore no sign that it's stable. In the other limit, if its carbon can also become graphite with no barrier, which may be too easy, the precursor alone first goes on depositing at 150 °C in rev-vdW-DF2. Only bare C atoms and chains become graphite, so any other fragments can jam the face, and delay that by over 100 K. Near or below the simulated amounts of C* and O*, DFT's layers rebuild the face or react, so their saturation is unsure, and a real face may go on reacting."}, {"member": "Mo(CO)6", "note": "Perhaps lower in RPBE. In the model all sites are alike, and each fragment and top has the best place that was found, so on this face every site can act as the step's edge, and the terraces have no paths of their own. The precursor's carbon has no sink in the model's main runs, so any that stays shuts the face, and limits the growth by assumption. A lack of deposition by the precursor alone, or a window's upper end, is therefore no sign that it's stable. In the other limit, if its carbon can also become graphite with no barrier, which may be too easy, the precursor alone first goes on depositing at 100 °C in rev-vdW-DF2. Only bare C atoms and chains become graphite, so any other fragments can jam the face, and delay that by over 100 K. Near or below the simulated amounts of C* and O*, DFT's layers rebuild the face or react, so their saturation is unsure, and a real face may go on reacting."}, {"member": "Mo(N(CH3)2)4", "note": "No temperature can be given in rev-vdW-DF2, r²SCAN+rVV10, optB88-vdW and RPBE. In the model all sites are alike, and each fragment and top has the best place that was found, so on this face every site can act as the step's edge, and the terraces have no paths of their own. The precursor's carbon has no sink in the model's main runs, so any that stays shuts the face, and limits the growth by assumption. A lack of deposition by the precursor alone, or a window's upper end, is therefore no sign that it's stable. In the other limit, if its carbon can also become graphite with no barrier, which may be too easy, the precursor alone first goes on depositing at 300 °C in rev-vdW-DF2. Only bare C atoms and chains become graphite, so any other fragments can jam the face, and delay that by over 100 K. Near or below the simulated amounts of C*, DFT's layers rebuild the face or react, so their saturation is unsure, and a real face may go on reacting."}, {"member": "Mo(PhEt)2", "note": "No temperature can be given in rev-vdW-DF2 and r²SCAN+rVV10. Perhaps lower in RPBE. In the model all sites are alike, and each fragment and top has the best place that was found, so on this face every site can act as the step's edge, and the terraces have no paths of their own. As the precursor lands, a ligand already lets go of much of its hold on the metal, so its binding includes that, and its first barriers aren't those of the whole molecule. Whether a search finds such a form is partly chance, and can make similar precursors' binding differ by over 2 eV. The precursor's carbon has no sink in the model's main runs, so any that stays shuts the face, and limits the growth by assumption. A lack of deposition by the precursor alone, or a window's upper end, is therefore no sign that it's stable. Only bare C atoms and chains become graphite, so any other fragments can jam the face, and delay that by over 100 K. Near or below the simulated amounts of C*, DFT's layers rebuild the face or react, so their saturation is unsure, and a real face may go on reacting."}, {"member": "MoCp(CO)2(NO)", "note": "No temperature can be given in rev-vdW-DF2, r²SCAN+rVV10, optB88-vdW and RPBE. In the model all sites are alike, and each fragment and top has the best place that was found, so on this face every site can act as the step's edge, and the terraces have no paths of their own. The precursor's carbon has no sink in the model's main runs, so any that stays shuts the face, and limits the growth by assumption. A lack of deposition by the precursor alone, or a window's upper end, is therefore no sign that it's stable. In the other limit, if its carbon can also become graphite with no barrier, which may be too easy, the precursor alone first goes on depositing at 525 °C in rev-vdW-DF2. Only bare C atoms and chains become graphite, so any other fragments can jam the face, and delay that by over 100 K. Near or below the simulated amounts of C*, NO* and O*, DFT's layers rebuild the face or react, so their saturation is unsure, and a real face may go on reacting."}, {"member": "MoH2Cp2", "note": "No temperature can be given in rev-vdW-DF2, r²SCAN+rVV10, optB88-vdW and RPBE. In the model all sites are alike, and each fragment and top has the best place that was found, so on this face every site can act as the step's edge, and the terraces have no paths of their own. As the precursor lands, a ligand already lets go of much of its hold on the metal, so its binding includes that, and its first barriers aren't those of the whole molecule. Whether a search finds such a form is partly chance, and can make similar precursors' binding differ by over 2 eV. The precursor's carbon has no sink in the model's main runs, so any that stays shuts the face, and limits the growth by assumption. A lack of deposition by the precursor alone, or a window's upper end, is therefore no sign that it's stable. In the other limit, if its carbon can also become graphite with no barrier, which may be too easy, the precursor alone first goes on depositing at 150 °C in rev-vdW-DF2. Only bare C atoms and chains become graphite, so any other fragments can jam the face, and delay that by over 100 K."}, {"member": "MoO2(acac)2", "note": "No temperature can be given in rev-vdW-DF2, r²SCAN+rVV10, optB88-vdW and RPBE. In the model all sites are alike, and each fragment and top has the best place that was found, so on this face every site can act as the step's edge, and the terraces have no paths of their own. As the precursor lands, a ligand already lets go of much of its hold on the metal, so its binding includes that, and its first barriers aren't those of the whole molecule. Whether a search finds such a form is partly chance, and can make similar precursors' binding differ by over 2 eV. The precursor's carbon has no sink in the model's main runs, so any that stays shuts the face, and limits the growth by assumption. A lack of deposition by the precursor alone, or a window's upper end, is therefore no sign that it's stable. In the other limit, if its carbon can also become graphite with no barrier, which may be too easy, the precursor alone first goes on depositing at 500 °C in rev-vdW-DF2. Only bare C atoms and chains become graphite, so any other fragments can jam the face, and delay that by over 100 K. Near or below the simulated amounts of C* and O*, DFT's layers rebuild the face or react, so their saturation is unsure, and a real face may go on reacting."}]}, {"quantity": "the lowest temperature at which one dose of the precursor by itself leaves a C atom a nm² in broken ligands, in K", "methods_and_checks": ["Our own mean-field simulations of thermal ALD on one face of the film, every 25 °C from 50 to 650 °C, with rate constants from plane-wave DFT: rev-vdW-DF2's structures and vibrations, and each functional's single points. Doses are 10 Pa of the precursor for 2 s and 100 Pa of each co-reactant for 10 s. optB88-vdW is close kin to rev-vdW-DF2, and RPBE has no dispersion, which can give a molecule a false barrier to landing. The model has only the film's own surface and buries free carbon only where a quantity says so, so it can miss the decomposition that ends a real window. It assumes that by-products never return, so that an uphill cycle can run, that a dose of Si or B limits itself, and that just one layer of a compound film can react in a cycle, and mixes freely. It also assumes that H and a co-reactant's own species don't crowd the precursor's, though in DFT's layers they do. Many windows rest on that, so a note gives rev-vdW-DF2's value with shared crowding where it differs. Each cycle has its own list of steps, whose choice can change a carbon-bearing precursor's growth hundreds of times, and decide whether there is any. A full layer can jam, since a step's products need their whole size in it, which can give a false lack of growth. Growth can be very sensitive to those sizes: making one residue 7% smaller cut one cycle's a hundredfold, and giving fragments that differ only in H their own sizes, in place of one, moved some onsets by over 200 K, in several functionals alike. Growth counts as the film's where it's near its composition, the precursor doesn't go on depositing with its residues, and no one foreign solid stays favoured, with over one atom a nm² of its foreign elements on the face, through all the doses (in unlimited growth, the precursor's) of the last cycle, or of most of the last ones where they swing. One usually is after some dose, so a real film may be impure. Growth doesn't count as self-limited where a longer dose of the precursor, or of a co-reactant with Al or Zn, was found to raise the deposit steeply, to several layers. All four functionals put every checked deposition from a halide, a carbonyl or RuO4 too far uphill, by about half of its enthalpy's mean size, so a lack of growth, or etching, may be false even where they agree. This model missed our pass mark against published processes (70% of each outcome right, and temperatures within 50 K, better than guessing their median and 75% in order). So did an earlier version, whose cases guided its changes. It ran at its own doses, on flat faces, and is fitted to no case, but wasn't built blind to any. Growth counted, self-limited or not, at any temperature that the paper tried, unless one foreign solid stayed favoured. The figures are rev-vdW-DF2's. Its new cases are too few for a pass. Of 6 processes that grew the metal, it grew it in 3, but all of those are just old cases with one more dose. In 6 that grew an oxide or a nitride, it grew no metal, but nothing else either. For 7 precursors, its temperatures of decomposition were a mean 219 K from the published ones (42% of the absolute temperature; +162 K with its sign), or 120 K (23%; +40 K) if their carbon can become graphite, against 85 K for guessing their median. Many of the published ones are only upper bounds, and one is disputed. On the old cases, which are no test of the changes, it grew the metal in 19 of the 24 that did (RPBE in 4, and rev-vdW-DF2 in 2 if every adsorbate crowds every other), and wrongly in 3 of the 11 that didn't. It was off by 78 K (16%; +58 K) in 18 lowest reported temperatures of growth, against 47 K for guessing, and by 267 K (50%; +255 K) in 8 of decomposition, or 126 K (24%; +37 K) with graphite, against 86 K. Temperatures outside 50 to 650 °C count as those ends, and without graphite 9 of the 15 precursors didn't decompose below 650 °C. Most of the processes that grew the metal burn the ligands of Ru, Rh or Ir, and none confirms the model's growth from a chloride, or of a silicide or an aluminide. The model also missed our pass mark on published processes for Co, Cu, Ni, Pt, W and four nitrides, with no silicide or aluminide among them. They were listed beforehand, but the model was then changed after runs on closely related cycles, and a few weren't calculated. In rev-vdW-DF2 it grew the metal in 13 of 15 that did (7 if every adsorbate crowds every other, and 4 in RPBE), though two of those were only a Cu precursor's own decomposition. The count stayed at 13 until more of nitrogen's steps were added, which made it 14, but that came after these results had been seen, so the gain is no test. It grew the metal in just 2 of 12 more that had been set aside as poorer tests. It grew a conducting nitride in 2 of 10 that did, and only from 450 °C. Of 28 that gave an oxide, another nitride or nothing, it wrongly grew the conductor in 11 (4 with that crowding), and nothing in 14. With O₂ or O₃ as the only co-reactant, all 12 processes of Co, Cu, Ni and W really gave oxides, but it gave the metal in 7. It was off by a mean 122 K (23% of the absolute temperature; +89 K with its sign) in 11 lowest reported temperatures of growth, most of all on the nitrides, against 79 K for guessing their median. In 11 temperatures of decomposition, many only bounds and none on Cu or Ni, it was off by 264 K (51%; +264 K), or 135 K (26%; +84 K) with graphite, against 66 K. Those figures count as 650 °C the 2 that didn't grow below that, and the 7 that didn't decompose (1 with graphite)."], "members": [{"member": "Mo((CH3)3CN)2(N(CH3)2)2", "note": "Perhaps lower in rev-vdW-DF2, r²SCAN+rVV10, optB88-vdW and RPBE. In the model all sites are alike, and each fragment and top has the best place that was found, so on this face every site can act as the step's edge, and the terraces have no paths of their own. The precursor's carbon has no sink in the model's main runs, so any that stays shuts the face, and limits the growth by assumption. A lack of deposition by the precursor alone, or a window's upper end, is therefore no sign that it's stable. In the other limit, if its carbon can also become graphite with no barrier, which may be too easy, the precursor alone first goes on depositing at 325 °C in rev-vdW-DF2. Only bare C atoms and chains become graphite, so any other fragments can jam the face, and delay that by over 100 K. Near or below the simulated amounts of C*, DFT's layers rebuild the face or react, so their saturation is unsure, and a real face may go on reacting."}, {"member": "Mo(C6H6)2", "note": "Perhaps lower in rev-vdW-DF2, r²SCAN+rVV10, optB88-vdW and RPBE. In the model all sites are alike, and each fragment and top has the best place that was found, so on this face every site can act as the step's edge, and the terraces have no paths of their own. As the precursor lands, a ligand already lets go of much of its hold on the metal, so its binding includes that, and its first barriers aren't those of the whole molecule. Whether a search finds such a form is partly chance, and can make similar precursors' binding differ by over 2 eV. The precursor's carbon has no sink in the model's main runs, so any that stays shuts the face, and limits the growth by assumption. A lack of deposition by the precursor alone, or a window's upper end, is therefore no sign that it's stable. In the other limit, if its carbon can also become graphite with no barrier, which may be too easy, the precursor alone first goes on depositing at 150 °C in rev-vdW-DF2. Only bare C atoms and chains become graphite, so any other fragments can jam the face, and delay that by over 100 K. Near or below the simulated amounts of C*, DFT's layers rebuild the face or react, so their saturation is unsure, and a real face may go on reacting."}, {"member": "Mo(CH2CHCH2)Cp(CO)2", "note": "Perhaps lower in rev-vdW-DF2, r²SCAN+rVV10, optB88-vdW and RPBE. In the model all sites are alike, and each fragment and top has the best place that was found, so on this face every site can act as the step's edge, and the terraces have no paths of their own. As the precursor lands, a ligand already lets go of much of its hold on the metal, so its binding includes that, and its first barriers aren't those of the whole molecule. Whether a search finds such a form is partly chance, and can make similar precursors' binding differ by over 2 eV. The precursor's carbon has no sink in the model's main runs, so any that stays shuts the face, and limits the growth by assumption. A lack of deposition by the precursor alone, or a window's upper end, is therefore no sign that it's stable. In the other limit, if its carbon can also become graphite with no barrier, which may be too easy, the precursor alone first goes on depositing at 150 °C in rev-vdW-DF2. Only bare C atoms and chains become graphite, so any other fragments can jam the face, and delay that by over 100 K. Near or below the simulated amounts of C* and O*, DFT's layers rebuild the face or react, so their saturation is unsure, and a real face may go on reacting."}, {"member": "Mo(CO)6", "note": "Perhaps lower in RPBE. In the model all sites are alike, and each fragment and top has the best place that was found, so on this face every site can act as the step's edge, and the terraces have no paths of their own. The precursor's carbon has no sink in the model's main runs, so any that stays shuts the face, and limits the growth by assumption. A lack of deposition by the precursor alone, or a window's upper end, is therefore no sign that it's stable. In the other limit, if its carbon can also become graphite with no barrier, which may be too easy, the precursor alone first goes on depositing at 100 °C in rev-vdW-DF2. Only bare C atoms and chains become graphite, so any other fragments can jam the face, and delay that by over 100 K. Near or below the simulated amounts of C* and O*, DFT's layers rebuild the face or react, so their saturation is unsure, and a real face may go on reacting.", "rev-vdW-DF2": 348.0, "optB88-vdW": 348.0}, {"member": "Mo(N(CH3)2)4", "note": "Perhaps lower in rev-vdW-DF2, r²SCAN+rVV10, optB88-vdW and RPBE. In the model all sites are alike, and each fragment and top has the best place that was found, so on this face every site can act as the step's edge, and the terraces have no paths of their own. The precursor's carbon has no sink in the model's main runs, so any that stays shuts the face, and limits the growth by assumption. A lack of deposition by the precursor alone, or a window's upper end, is therefore no sign that it's stable. In the other limit, if its carbon can also become graphite with no barrier, which may be too easy, the precursor alone first goes on depositing at 300 °C in rev-vdW-DF2. Only bare C atoms and chains become graphite, so any other fragments can jam the face, and delay that by over 100 K. Near or below the simulated amounts of C*, DFT's layers rebuild the face or react, so their saturation is unsure, and a real face may go on reacting."}, {"member": "Mo(PhEt)2", "note": "Perhaps lower in RPBE. In the model all sites are alike, and each fragment and top has the best place that was found, so on this face every site can act as the step's edge, and the terraces have no paths of their own. As the precursor lands, a ligand already lets go of much of its hold on the metal, so its binding includes that, and its first barriers aren't those of the whole molecule. Whether a search finds such a form is partly chance, and can make similar precursors' binding differ by over 2 eV. The precursor's carbon has no sink in the model's main runs, so any that stays shuts the face, and limits the growth by assumption. A lack of deposition by the precursor alone, or a window's upper end, is therefore no sign that it's stable. Only bare C atoms and chains become graphite, so any other fragments can jam the face, and delay that by over 100 K. Near or below the simulated amounts of C*, DFT's layers rebuild the face or react, so their saturation is unsure, and a real face may go on reacting."}, {"member": "MoCp(CO)2(NO)", "note": "Perhaps lower in rev-vdW-DF2, r²SCAN+rVV10 and optB88-vdW. In the model all sites are alike, and each fragment and top has the best place that was found, so on this face every site can act as the step's edge, and the terraces have no paths of their own. The precursor's carbon has no sink in the model's main runs, so any that stays shuts the face, and limits the growth by assumption. A lack of deposition by the precursor alone, or a window's upper end, is therefore no sign that it's stable. In the other limit, if its carbon can also become graphite with no barrier, which may be too easy, the precursor alone first goes on depositing at 525 °C in rev-vdW-DF2. Only bare C atoms and chains become graphite, so any other fragments can jam the face, and delay that by over 100 K. Near or below the simulated amounts of C*, NO* and O*, DFT's layers rebuild the face or react, so their saturation is unsure, and a real face may go on reacting."}, {"member": "MoH2Cp2", "note": "Perhaps lower in rev-vdW-DF2, r²SCAN+rVV10, optB88-vdW and RPBE. In the model all sites are alike, and each fragment and top has the best place that was found, so on this face every site can act as the step's edge, and the terraces have no paths of their own. As the precursor lands, a ligand already lets go of much of its hold on the metal, so its binding includes that, and its first barriers aren't those of the whole molecule. Whether a search finds such a form is partly chance, and can make similar precursors' binding differ by over 2 eV. The precursor's carbon has no sink in the model's main runs, so any that stays shuts the face, and limits the growth by assumption. A lack of deposition by the precursor alone, or a window's upper end, is therefore no sign that it's stable. In the other limit, if its carbon can also become graphite with no barrier, which may be too easy, the precursor alone first goes on depositing at 150 °C in rev-vdW-DF2. Only bare C atoms and chains become graphite, so any other fragments can jam the face, and delay that by over 100 K."}, {"member": "MoO2(acac)2", "note": "Perhaps lower in rev-vdW-DF2, r²SCAN+rVV10, optB88-vdW and RPBE. In the model all sites are alike, and each fragment and top has the best place that was found, so on this face every site can act as the step's edge, and the terraces have no paths of their own. As the precursor lands, a ligand already lets go of much of its hold on the metal, so its binding includes that, and its first barriers aren't those of the whole molecule. Whether a search finds such a form is partly chance, and can make similar precursors' binding differ by over 2 eV. The precursor's carbon has no sink in the model's main runs, so any that stays shuts the face, and limits the growth by assumption. A lack of deposition by the precursor alone, or a window's upper end, is therefore no sign that it's stable. In the other limit, if its carbon can also become graphite with no barrier, which may be too easy, the precursor alone first goes on depositing at 500 °C in rev-vdW-DF2. Only bare C atoms and chains become graphite, so any other fragments can jam the face, and delay that by over 100 K. Near or below the simulated amounts of C* and O*, DFT's layers rebuild the face or react, so their saturation is unsure, and a real face may go on reacting."}]}, {"quantity": "the lowest temperature at which the precursor by itself goes on depositing if its carbon can also become graphite with no barrier, in K", "methods_and_checks": ["Our own mean-field simulations of thermal ALD on one face of the film, every 25 °C from 50 to 650 °C, with rate constants from plane-wave DFT: rev-vdW-DF2's structures and vibrations, and each functional's single points. Doses are 10 Pa of the precursor for 2 s and 100 Pa of each co-reactant for 10 s. optB88-vdW is close kin to rev-vdW-DF2, and RPBE has no dispersion, which can give a molecule a false barrier to landing. The model has only the film's own surface and buries free carbon only where a quantity says so, so it can miss the decomposition that ends a real window. It assumes that by-products never return, so that an uphill cycle can run, that a dose of Si or B limits itself, and that just one layer of a compound film can react in a cycle, and mixes freely. It also assumes that H and a co-reactant's own species don't crowd the precursor's, though in DFT's layers they do. Many windows rest on that, so a note gives rev-vdW-DF2's value with shared crowding where it differs. Each cycle has its own list of steps, whose choice can change a carbon-bearing precursor's growth hundreds of times, and decide whether there is any. A full layer can jam, since a step's products need their whole size in it, which can give a false lack of growth. Growth can be very sensitive to those sizes: making one residue 7% smaller cut one cycle's a hundredfold, and giving fragments that differ only in H their own sizes, in place of one, moved some onsets by over 200 K, in several functionals alike. Growth counts as the film's where it's near its composition, the precursor doesn't go on depositing with its residues, and no one foreign solid stays favoured, with over one atom a nm² of its foreign elements on the face, through all the doses (in unlimited growth, the precursor's) of the last cycle, or of most of the last ones where they swing. One usually is after some dose, so a real film may be impure. Growth doesn't count as self-limited where a longer dose of the precursor, or of a co-reactant with Al or Zn, was found to raise the deposit steeply, to several layers. All four functionals put every checked deposition from a halide, a carbonyl or RuO4 too far uphill, by about half of its enthalpy's mean size, so a lack of growth, or etching, may be false even where they agree. This model missed our pass mark against published processes (70% of each outcome right, and temperatures within 50 K, better than guessing their median and 75% in order). So did an earlier version, whose cases guided its changes. It ran at its own doses, on flat faces, and is fitted to no case, but wasn't built blind to any. Growth counted, self-limited or not, at any temperature that the paper tried, unless one foreign solid stayed favoured. The figures are rev-vdW-DF2's. Its new cases are too few for a pass. Of 6 processes that grew the metal, it grew it in 3, but all of those are just old cases with one more dose. In 6 that grew an oxide or a nitride, it grew no metal, but nothing else either. For 7 precursors, its temperatures of decomposition were a mean 219 K from the published ones (42% of the absolute temperature; +162 K with its sign), or 120 K (23%; +40 K) if their carbon can become graphite, against 85 K for guessing their median. Many of the published ones are only upper bounds, and one is disputed. On the old cases, which are no test of the changes, it grew the metal in 19 of the 24 that did (RPBE in 4, and rev-vdW-DF2 in 2 if every adsorbate crowds every other), and wrongly in 3 of the 11 that didn't. It was off by 78 K (16%; +58 K) in 18 lowest reported temperatures of growth, against 47 K for guessing, and by 267 K (50%; +255 K) in 8 of decomposition, or 126 K (24%; +37 K) with graphite, against 86 K. Temperatures outside 50 to 650 °C count as those ends, and without graphite 9 of the 15 precursors didn't decompose below 650 °C. Most of the processes that grew the metal burn the ligands of Ru, Rh or Ir, and none confirms the model's growth from a chloride, or of a silicide or an aluminide. The model also missed our pass mark on published processes for Co, Cu, Ni, Pt, W and four nitrides, with no silicide or aluminide among them. They were listed beforehand, but the model was then changed after runs on closely related cycles, and a few weren't calculated. In rev-vdW-DF2 it grew the metal in 13 of 15 that did (7 if every adsorbate crowds every other, and 4 in RPBE), though two of those were only a Cu precursor's own decomposition. The count stayed at 13 until more of nitrogen's steps were added, which made it 14, but that came after these results had been seen, so the gain is no test. It grew the metal in just 2 of 12 more that had been set aside as poorer tests. It grew a conducting nitride in 2 of 10 that did, and only from 450 °C. Of 28 that gave an oxide, another nitride or nothing, it wrongly grew the conductor in 11 (4 with that crowding), and nothing in 14. With O₂ or O₃ as the only co-reactant, all 12 processes of Co, Cu, Ni and W really gave oxides, but it gave the metal in 7. It was off by a mean 122 K (23% of the absolute temperature; +89 K with its sign) in 11 lowest reported temperatures of growth, most of all on the nitrides, against 79 K for guessing their median. In 11 temperatures of decomposition, many only bounds and none on Cu or Ni, it was off by 264 K (51%; +264 K), or 135 K (26%; +84 K) with graphite, against 66 K. Those figures count as 650 °C the 2 that didn't grow below that, and the 7 that didn't decompose (1 with graphite)."], "members": [{"member": "Mo((CH3)3CN)2(N(CH3)2)2", "note": "No temperature can be given in RPBE. With shared crowding, 573 K. In the model all sites are alike, and each fragment and top has the best place that was found, so on this face every site can act as the step's edge, and the terraces have no paths of their own. The precursor's carbon has no sink in the model's main runs, so any that stays shuts the face, and limits the growth by assumption. A lack of deposition by the precursor alone, or a window's upper end, is therefore no sign that it's stable. In the other limit, if its carbon can also become graphite with no barrier, which may be too easy, the precursor alone first goes on depositing at 325 °C in rev-vdW-DF2. Only bare C atoms and chains become graphite, so any other fragments can jam the face, and delay that by over 100 K. Near or below the simulated amounts of C*, DFT's layers rebuild the face or react, so their saturation is unsure, and a real face may go on reacting.", "rev-vdW-DF2": 598.0, "r²SCAN+rVV10": 598.0, "optB88-vdW": 598.0}, {"member": "Mo(C6H6)2", "note": "In the model all sites are alike, and each fragment and top has the best place that was found, so on this face every site can act as the step's edge, and the terraces have no paths of their own. As the precursor lands, a ligand already lets go of much of its hold on the metal, so its binding includes that, and its first barriers aren't those of the whole molecule. Whether a search finds such a form is partly chance, and can make similar precursors' binding differ by over 2 eV. The precursor's carbon has no sink in the model's main runs, so any that stays shuts the face, and limits the growth by assumption. A lack of deposition by the precursor alone, or a window's upper end, is therefore no sign that it's stable. In the other limit, if its carbon can also become graphite with no barrier, which may be too easy, the precursor alone first goes on depositing at 150 °C in rev-vdW-DF2. Only bare C atoms and chains become graphite, so any other fragments can jam the face, and delay that by over 100 K. Near or below the simulated amounts of C*, DFT's layers rebuild the face or react, so their saturation is unsure, and a real face may go on reacting.", "r²SCAN+rVV10": 473.0}, {"member": "Mo(CH2CHCH2)Cp(CO)2", "note": "In the model all sites are alike, and each fragment and top has the best place that was found, so on this face every site can act as the step's edge, and the terraces have no paths of their own. As the precursor lands, a ligand already lets go of much of its hold on the metal, so its binding includes that, and its first barriers aren't those of the whole molecule. Whether a search finds such a form is partly chance, and can make similar precursors' binding differ by over 2 eV. The precursor's carbon has no sink in the model's main runs, so any that stays shuts the face, and limits the growth by assumption. A lack of deposition by the precursor alone, or a window's upper end, is therefore no sign that it's stable. In the other limit, if its carbon can also become graphite with no barrier, which may be too easy, the precursor alone first goes on depositing at 150 °C in rev-vdW-DF2. Only bare C atoms and chains become graphite, so any other fragments can jam the face, and delay that by over 100 K. Near or below the simulated amounts of C* and O*, DFT's layers rebuild the face or react, so their saturation is unsure, and a real face may go on reacting."}, {"member": "Mo(CO)6", "note": "Perhaps lower in RPBE. In the model all sites are alike, and each fragment and top has the best place that was found, so on this face every site can act as the step's edge, and the terraces have no paths of their own. The precursor's carbon has no sink in the model's main runs, so any that stays shuts the face, and limits the growth by assumption. A lack of deposition by the precursor alone, or a window's upper end, is therefore no sign that it's stable. In the other limit, if its carbon can also become graphite with no barrier, which may be too easy, the precursor alone first goes on depositing at 100 °C in rev-vdW-DF2. Only bare C atoms and chains become graphite, so any other fragments can jam the face, and delay that by over 100 K. Near or below the simulated amounts of C* and O*, DFT's layers rebuild the face or react, so their saturation is unsure, and a real face may go on reacting."}, {"member": "Mo(N(CH3)2)4", "note": "No temperature can be given in RPBE. In the model all sites are alike, and each fragment and top has the best place that was found, so on this face every site can act as the step's edge, and the terraces have no paths of their own. The precursor's carbon has no sink in the model's main runs, so any that stays shuts the face, and limits the growth by assumption. A lack of deposition by the precursor alone, or a window's upper end, is therefore no sign that it's stable. In the other limit, if its carbon can also become graphite with no barrier, which may be too easy, the precursor alone first goes on depositing at 300 °C in rev-vdW-DF2. Only bare C atoms and chains become graphite, so any other fragments can jam the face, and delay that by over 100 K. Near or below the simulated amounts of C*, DFT's layers rebuild the face or react, so their saturation is unsure, and a real face may go on reacting.", "rev-vdW-DF2": 573.0, "r²SCAN+rVV10": 573.0, "optB88-vdW": 573.0}, {"member": "Mo(PhEt)2", "note": "Perhaps lower in RPBE. In the model all sites are alike, and each fragment and top has the best place that was found, so on this face every site can act as the step's edge, and the terraces have no paths of their own. As the precursor lands, a ligand already lets go of much of its hold on the metal, so its binding includes that, and its first barriers aren't those of the whole molecule. Whether a search finds such a form is partly chance, and can make similar precursors' binding differ by over 2 eV. The precursor's carbon has no sink in the model's main runs, so any that stays shuts the face, and limits the growth by assumption. A lack of deposition by the precursor alone, or a window's upper end, is therefore no sign that it's stable. Only bare C atoms and chains become graphite, so any other fragments can jam the face, and delay that by over 100 K. Near or below the simulated amounts of C*, DFT's layers rebuild the face or react, so their saturation is unsure, and a real face may go on reacting."}, {"member": "MoCp(CO)2(NO)", "note": "In the model all sites are alike, and each fragment and top has the best place that was found, so on this face every site can act as the step's edge, and the terraces have no paths of their own. The precursor's carbon has no sink in the model's main runs, so any that stays shuts the face, and limits the growth by assumption. A lack of deposition by the precursor alone, or a window's upper end, is therefore no sign that it's stable. In the other limit, if its carbon can also become graphite with no barrier, which may be too easy, the precursor alone first goes on depositing at 525 °C in rev-vdW-DF2. Only bare C atoms and chains become graphite, so any other fragments can jam the face, and delay that by over 100 K. Near or below the simulated amounts of C*, NO* and O*, DFT's layers rebuild the face or react, so their saturation is unsure, and a real face may go on reacting.", "rev-vdW-DF2": 798.0, "r²SCAN+rVV10": 873.0, "optB88-vdW": 798.0, "RPBE": 673.0}, {"member": "MoH2Cp2", "note": "In the model all sites are alike, and each fragment and top has the best place that was found, so on this face every site can act as the step's edge, and the terraces have no paths of their own. As the precursor lands, a ligand already lets go of much of its hold on the metal, so its binding includes that, and its first barriers aren't those of the whole molecule. Whether a search finds such a form is partly chance, and can make similar precursors' binding differ by over 2 eV. The precursor's carbon has no sink in the model's main runs, so any that stays shuts the face, and limits the growth by assumption. A lack of deposition by the precursor alone, or a window's upper end, is therefore no sign that it's stable. In the other limit, if its carbon can also become graphite with no barrier, which may be too easy, the precursor alone first goes on depositing at 150 °C in rev-vdW-DF2. Only bare C atoms and chains become graphite, so any other fragments can jam the face, and delay that by over 100 K.", "r²SCAN+rVV10": 473.0}, {"member": "MoO2(acac)2", "note": "In the model all sites are alike, and each fragment and top has the best place that was found, so on this face every site can act as the step's edge, and the terraces have no paths of their own. As the precursor lands, a ligand already lets go of much of its hold on the metal, so its binding includes that, and its first barriers aren't those of the whole molecule. Whether a search finds such a form is partly chance, and can make similar precursors' binding differ by over 2 eV. The precursor's carbon has no sink in the model's main runs, so any that stays shuts the face, and limits the growth by assumption. A lack of deposition by the precursor alone, or a window's upper end, is therefore no sign that it's stable. In the other limit, if its carbon can also become graphite with no barrier, which may be too easy, the precursor alone first goes on depositing at 500 °C in rev-vdW-DF2. Only bare C atoms and chains become graphite, so any other fragments can jam the face, and delay that by over 100 K. Near or below the simulated amounts of C* and O*, DFT's layers rebuild the face or react, so their saturation is unsure, and a real face may go on reacting.", "rev-vdW-DF2": 773.0, "r²SCAN+rVV10": 823.0, "optB88-vdW": 773.0}]}, {"quantity": "the width of the film's window of self-limited growth up to 400 °C, in K (25 for each temperature in it)", "methods_and_checks": ["Our own mean-field simulations of thermal ALD on one face of the film, every 25 °C from 50 to 650 °C, with rate constants from plane-wave DFT: rev-vdW-DF2's structures and vibrations, and each functional's single points. Doses are 10 Pa of the precursor for 2 s and 100 Pa of each co-reactant for 10 s. optB88-vdW is close kin to rev-vdW-DF2, and RPBE has no dispersion, which can give a molecule a false barrier to landing. The model has only the film's own surface and buries free carbon only where a quantity says so, so it can miss the decomposition that ends a real window. It assumes that by-products never return, so that an uphill cycle can run, that a dose of Si or B limits itself, and that just one layer of a compound film can react in a cycle, and mixes freely. It also assumes that H and a co-reactant's own species don't crowd the precursor's, though in DFT's layers they do. Many windows rest on that, so a note gives rev-vdW-DF2's value with shared crowding where it differs. Each cycle has its own list of steps, whose choice can change a carbon-bearing precursor's growth hundreds of times, and decide whether there is any. A full layer can jam, since a step's products need their whole size in it, which can give a false lack of growth. Growth can be very sensitive to those sizes: making one residue 7% smaller cut one cycle's a hundredfold, and giving fragments that differ only in H their own sizes, in place of one, moved some onsets by over 200 K, in several functionals alike. Growth counts as the film's where it's near its composition, the precursor doesn't go on depositing with its residues, and no one foreign solid stays favoured, with over one atom a nm² of its foreign elements on the face, through all the doses (in unlimited growth, the precursor's) of the last cycle, or of most of the last ones where they swing. One usually is after some dose, so a real film may be impure. Growth doesn't count as self-limited where a longer dose of the precursor, or of a co-reactant with Al or Zn, was found to raise the deposit steeply, to several layers. All four functionals put every checked deposition from a halide, a carbonyl or RuO4 too far uphill, by about half of its enthalpy's mean size, so a lack of growth, or etching, may be false even where they agree. This model missed our pass mark against published processes (70% of each outcome right, and temperatures within 50 K, better than guessing their median and 75% in order). So did an earlier version, whose cases guided its changes. It ran at its own doses, on flat faces, and is fitted to no case, but wasn't built blind to any. Growth counted, self-limited or not, at any temperature that the paper tried, unless one foreign solid stayed favoured. The figures are rev-vdW-DF2's. Its new cases are too few for a pass. Of 6 processes that grew the metal, it grew it in 3, but all of those are just old cases with one more dose. In 6 that grew an oxide or a nitride, it grew no metal, but nothing else either. For 7 precursors, its temperatures of decomposition were a mean 219 K from the published ones (42% of the absolute temperature; +162 K with its sign), or 120 K (23%; +40 K) if their carbon can become graphite, against 85 K for guessing their median. Many of the published ones are only upper bounds, and one is disputed. On the old cases, which are no test of the changes, it grew the metal in 19 of the 24 that did (RPBE in 4, and rev-vdW-DF2 in 2 if every adsorbate crowds every other), and wrongly in 3 of the 11 that didn't. It was off by 78 K (16%; +58 K) in 18 lowest reported temperatures of growth, against 47 K for guessing, and by 267 K (50%; +255 K) in 8 of decomposition, or 126 K (24%; +37 K) with graphite, against 86 K. Temperatures outside 50 to 650 °C count as those ends, and without graphite 9 of the 15 precursors didn't decompose below 650 °C. Most of the processes that grew the metal burn the ligands of Ru, Rh or Ir, and none confirms the model's growth from a chloride, or of a silicide or an aluminide. The model also missed our pass mark on published processes for Co, Cu, Ni, Pt, W and four nitrides, with no silicide or aluminide among them. They were listed beforehand, but the model was then changed after runs on closely related cycles, and a few weren't calculated. In rev-vdW-DF2 it grew the metal in 13 of 15 that did (7 if every adsorbate crowds every other, and 4 in RPBE), though two of those were only a Cu precursor's own decomposition. The count stayed at 13 until more of nitrogen's steps were added, which made it 14, but that came after these results had been seen, so the gain is no test. It grew the metal in just 2 of 12 more that had been set aside as poorer tests. It grew a conducting nitride in 2 of 10 that did, and only from 450 °C. Of 28 that gave an oxide, another nitride or nothing, it wrongly grew the conductor in 11 (4 with that crowding), and nothing in 14. With O₂ or O₃ as the only co-reactant, all 12 processes of Co, Cu, Ni and W really gave oxides, but it gave the metal in 7. It was off by a mean 122 K (23% of the absolute temperature; +89 K with its sign) in 11 lowest reported temperatures of growth, most of all on the nitrides, against 79 K for guessing their median. In 11 temperatures of decomposition, many only bounds and none on Cu or Ni, it was off by 264 K (51%; +264 K), or 135 K (26%; +84 K) with graphite, against 66 K. Those figures count as 650 °C the 2 that didn't grow below that, and the 7 that didn't decompose (1 with graphite)."], "members": [{"member": "Mo((CH3)3CN)2(N(CH3)2)2", "note": "With shared crowding, 0 K. The precursor's own deposition leaves 0 K of rev-vdW-DF2's window if its carbon can also become graphite with no barrier. At 400 °C rev-vdW-DF2 favours solid MoC after Mo((CH3)3CN)2(N(CH3)2)2, by 0.27 eV an atom; and MoO2 after O3, by 1.66 eV an atom. The model keeps such atoms on top, for another dose to remove, so a real film may be less pure, or that solid. With O2 or O3 alone, all 12 checked published processes of Co, Cu, Ni and W gave oxides, which can't grow in these cycles, so the growth of metallic Mo is probably false. In the model all sites are alike, and each fragment and top has the best place that was found, so on this face every site can act as the step's edge, and the terraces have no paths of their own. The precursor's carbon has no sink in the model's main runs, so any that stays shuts the face, and limits the growth by assumption. A lack of deposition by the precursor alone, or a window's upper end, is therefore no sign that it's stable. In the other limit, if its carbon can also become graphite with no barrier, which may be too easy, the precursor alone first goes on depositing at 325 °C in rev-vdW-DF2. Only bare C atoms and chains become graphite, so any other fragments can jam the face, and delay that by over 100 K. Near or below the simulated amounts of C* and O*, DFT's layers rebuild the face or react, so their saturation is unsure, and a real face may go on reacting.", "rev-vdW-DF2": 50.0, "r²SCAN+rVV10": 25.0, "optB88-vdW": 50.0, "RPBE": 0.0}, {"member": "Mo(C6H6)2", "note": "With shared crowding, 0 K. The precursor's own deposition leaves 0 K of rev-vdW-DF2's window if its carbon can also become graphite with no barrier. At 375 °C rev-vdW-DF2 favours solid C after Mo(C6H6)2, by 0.42 eV an atom; and MoO2 after O3, by 1.68 eV an atom. The model keeps such atoms on top, for another dose to remove, so a real film may be less pure, or that solid. With O2 or O3 alone, all 12 checked published processes of Co, Cu, Ni and W gave oxides, which can't grow in these cycles, so the growth of metallic Mo is probably false. In the model all sites are alike, and each fragment and top has the best place that was found, so on this face every site can act as the step's edge, and the terraces have no paths of their own. As the precursor lands, a ligand already lets go of much of its hold on the metal, so its binding includes that, and its first barriers aren't those of the whole molecule. Whether a search finds such a form is partly chance, and can make similar precursors' binding differ by over 2 eV. The precursor's carbon has no sink in the model's main runs, so any that stays shuts the face, and limits the growth by assumption. A lack of deposition by the precursor alone, or a window's upper end, is therefore no sign that it's stable. In the other limit, if its carbon can also become graphite with no barrier, which may be too easy, the precursor alone first goes on depositing at 150 °C in rev-vdW-DF2. Only bare C atoms and chains become graphite, so any other fragments can jam the face, and delay that by over 100 K. MoO3 leaves as fast as its vapour pressure in the model allows at 300 to 350 °C in RPBE. That rate is an upper bound, and the pressure can be several powers of ten off, so any etching, onset or end of growth there is unsure. Near or below the simulated amounts of C* and O*, DFT's layers rebuild the face or react, so their saturation is unsure, and a real face may go on reacting.", "r²SCAN+rVV10": 25.0, "optB88-vdW": 50.0}, {"member": "Mo(CH2CHCH2)Cp(CO)2", "note": "With shared crowding, 0 K. The precursor's own deposition leaves 100 K of rev-vdW-DF2's window if its carbon can also become graphite with no barrier. At 350 °C rev-vdW-DF2 favours solid C after Mo(CH2CHCH2)Cp(CO)2, by 0.58 eV an atom; and MoO2 after O3, by 1.69 eV an atom. The model keeps such atoms on top, for another dose to remove, so a real film may be less pure, or that solid. With O2 or O3 alone, all 12 checked published processes of Co, Cu, Ni and W gave oxides, which can't grow in these cycles, so the growth of metallic Mo is probably false. In the model all sites are alike, and each fragment and top has the best place that was found, so on this face every site can act as the step's edge, and the terraces have no paths of their own. As the precursor lands, a ligand already lets go of much of its hold on the metal, so its binding includes that, and its first barriers aren't those of the whole molecule. Whether a search finds such a form is partly chance, and can make similar precursors' binding differ by over 2 eV. The precursor's carbon has no sink in the model's main runs, so any that stays shuts the face, and limits the growth by assumption. A lack of deposition by the precursor alone, or a window's upper end, is therefore no sign that it's stable. In the other limit, if its carbon can also become graphite with no barrier, which may be too easy, the precursor alone first goes on depositing at 150 °C in rev-vdW-DF2. Only bare C atoms and chains become graphite, so any other fragments can jam the face, and delay that by over 100 K. MoO3 leaves as fast as its vapour pressure in the model allows at 300 to 375 °C in RPBE. That rate is an upper bound, and the pressure can be several powers of ten off, so any etching, onset or end of growth there is unsure. At 150 °C in r²SCAN+rVV10 the cycles don't settle, but swing, and their mean is given. Such swings need the model's uniform layer, and may not be real. Up to 400 °C the film is etched as MoO3 in only some functionals (350 to 400 °C in RPBE), so that may be their error. At 350 °C that gas's vapour pressure is about 1e-16 Pa in rev-vdW-DF2, 1e-20 Pa in r²SCAN+rVV10, 1e-17 Pa in optB88-vdW and 1e-5 Pa in RPBE. Near or below the simulated amounts of C* and O*, DFT's layers rebuild the face or react, so their saturation is unsure, and a real face may go on reacting.", "rev-vdW-DF2": 125.0, "optB88-vdW": 125.0, "RPBE": 100.0}, {"member": "Mo(CO)6", "note": "With O2 or O3 alone, all 12 checked published processes of Co, Cu, Ni and W gave oxides, which can't grow in these cycles, so the growth of metallic Mo is probably false. In the model all sites are alike, and each fragment and top has the best place that was found, so on this face every site can act as the step's edge, and the terraces have no paths of their own. The precursor's carbon has no sink in the model's main runs, so any that stays shuts the face, and limits the growth by assumption. A lack of deposition by the precursor alone, or a window's upper end, is therefore no sign that it's stable. In the other limit, if its carbon can also become graphite with no barrier, which may be too easy, the precursor alone first goes on depositing at 100 °C in rev-vdW-DF2. Only bare C atoms and chains become graphite, so any other fragments can jam the face, and delay that by over 100 K. MoO3 leaves as fast as its vapour pressure in the model allows at 300 to 375 °C in RPBE. That rate is an upper bound, and the pressure can be several powers of ten off, so any etching, onset or end of growth there is unsure. Near or below the simulated amounts of C* and O*, DFT's layers rebuild the face or react, so their saturation is unsure, and a real face may go on reacting.", "rev-vdW-DF2": 0.0, "r²SCAN+rVV10": 0.0, "optB88-vdW": 0.0, "RPBE": 0.0}, {"member": "Mo(N(CH3)2)4", "note": "With shared crowding, 0 K. The precursor's own deposition leaves 0 K of rev-vdW-DF2's window if its carbon can also become graphite with no barrier. At 375 °C rev-vdW-DF2 favours solid MoC after Mo(N(CH3)2)4, by 0.31 eV an atom; and MoO2 after O3, by 1.68 eV an atom. The model keeps such atoms on top, for another dose to remove, so a real film may be less pure, or that solid. With O2 or O3 alone, all 12 checked published processes of Co, Cu, Ni and W gave oxides, which can't grow in these cycles, so the growth of metallic Mo is probably false. In the model all sites are alike, and each fragment and top has the best place that was found, so on this face every site can act as the step's edge, and the terraces have no paths of their own. The precursor's carbon has no sink in the model's main runs, so any that stays shuts the face, and limits the growth by assumption. A lack of deposition by the precursor alone, or a window's upper end, is therefore no sign that it's stable. In the other limit, if its carbon can also become graphite with no barrier, which may be too easy, the precursor alone first goes on depositing at 300 °C in rev-vdW-DF2. Only bare C atoms and chains become graphite, so any other fragments can jam the face, and delay that by over 100 K. Near or below the simulated amounts of C* and O*, DFT's layers rebuild the face or react, so their saturation is unsure, and a real face may go on reacting.", "r²SCAN+rVV10": 25.0, "optB88-vdW": 50.0, "RPBE": 0.0}, {"member": "Mo(PhEt)2", "note": "With shared crowding, 0 K. The precursor's own deposition leaves 0 K of rev-vdW-DF2's window if its carbon can also become graphite with no barrier. At 375 °C rev-vdW-DF2 favours solid MoC after Mo(PhEt)2, by 0.30 eV an atom; and MoO2 after O3, by 1.68 eV an atom. The model keeps such atoms on top, for another dose to remove, so a real film may be less pure, or that solid. With O2 or O3 alone, all 12 checked published processes of Co, Cu, Ni and W gave oxides, which can't grow in these cycles, so the growth of metallic Mo is probably false. In the model all sites are alike, and each fragment and top has the best place that was found, so on this face every site can act as the step's edge, and the terraces have no paths of their own. As the precursor lands, a ligand already lets go of much of its hold on the metal, so its binding includes that, and its first barriers aren't those of the whole molecule. Whether a search finds such a form is partly chance, and can make similar precursors' binding differ by over 2 eV. The precursor's carbon has no sink in the model's main runs, so any that stays shuts the face, and limits the growth by assumption. A lack of deposition by the precursor alone, or a window's upper end, is therefore no sign that it's stable. Only bare C atoms and chains become graphite, so any other fragments can jam the face, and delay that by over 100 K. MoO3 leaves as fast as its vapour pressure in the model allows at 300 to 375 °C in RPBE. That rate is an upper bound, and the pressure can be several powers of ten off, so any etching, onset or end of growth there is unsure. Growth counts as self-limited at 500 to 525 °C in RPBE, though it's unlimited at a lower temperature. Only thresholds tell the two apart, so it may still rise in step with the dose. Up to 400 °C the film is etched as MoO3 in only some functionals (375 °C in RPBE), so that may be their error. At 375 °C that gas's vapour pressure is about 1e-15 Pa in rev-vdW-DF2, 1e-18 Pa in r²SCAN+rVV10, 1e-16 Pa in optB88-vdW and 1e-4 Pa in RPBE. Near or below the simulated amounts of C* and O*, DFT's layers rebuild the face or react, so their saturation is unsure, and a real face may go on reacting.", "r²SCAN+rVV10": 0.0, "optB88-vdW": 0.0, "RPBE": 0.0}, {"member": "MoCp(CO)2(NO)", "note": "With shared crowding, 0 K. At 350 °C rev-vdW-DF2 favours solid C after MoCp(CO)2(NO), by 0.80 eV an atom; and MoO2 after O3, by 1.69 eV an atom. The model keeps such atoms on top, for another dose to remove, so a real film may be less pure, or that solid. With O2 or O3 alone, all 12 checked published processes of Co, Cu, Ni and W gave oxides, which can't grow in these cycles, so the growth of metallic Mo is probably false. In the model all sites are alike, and each fragment and top has the best place that was found, so on this face every site can act as the step's edge, and the terraces have no paths of their own. The precursor's carbon has no sink in the model's main runs, so any that stays shuts the face, and limits the growth by assumption. A lack of deposition by the precursor alone, or a window's upper end, is therefore no sign that it's stable. In the other limit, if its carbon can also become graphite with no barrier, which may be too easy, the precursor alone first goes on depositing at 525 °C in rev-vdW-DF2. Only bare C atoms and chains become graphite, so any other fragments can jam the face, and delay that by over 100 K. MoO3 leaves as fast as its vapour pressure in the model allows at 300 to 375 °C in RPBE. That rate is an upper bound, and the pressure can be several powers of ten off, so any etching, onset or end of growth there is unsure. Such swings need the model's uniform layer, and may not be real. Near or below the simulated amounts of C*, NO* and O*, DFT's layers rebuild the face or react, so their saturation is unsure, and a real face may go on reacting.", "rev-vdW-DF2": 125.0, "r²SCAN+rVV10": 50.0, "optB88-vdW": 100.0, "RPBE": 100.0}, {"member": "MoH2Cp2", "note": "With shared crowding, 0 K. The precursor's own deposition leaves 0 K of rev-vdW-DF2's window if its carbon can also become graphite with no barrier. At 350 °C rev-vdW-DF2 favours solid C after MoH2Cp2, by 0.66 eV an atom; and MoO2 after O3, by 1.69 eV an atom. The model keeps such atoms on top, for another dose to remove, so a real film may be less pure, or that solid. With O2 or O3 alone, all 12 checked published processes of Co, Cu, Ni and W gave oxides, which can't grow in these cycles, so the growth of metallic Mo is probably false. In the model all sites are alike, and each fragment and top has the best place that was found, so on this face every site can act as the step's edge, and the terraces have no paths of their own. As the precursor lands, a ligand already lets go of much of its hold on the metal, so its binding includes that, and its first barriers aren't those of the whole molecule. Whether a search finds such a form is partly chance, and can make similar precursors' binding differ by over 2 eV. The precursor's carbon has no sink in the model's main runs, so any that stays shuts the face, and limits the growth by assumption. A lack of deposition by the precursor alone, or a window's upper end, is therefore no sign that it's stable. In the other limit, if its carbon can also become graphite with no barrier, which may be too easy, the precursor alone first goes on depositing at 150 °C in rev-vdW-DF2. Only bare C atoms and chains become graphite, so any other fragments can jam the face, and delay that by over 100 K. MoO3 leaves as fast as its vapour pressure in the model allows at 300 to 375 °C in RPBE. That rate is an upper bound, and the pressure can be several powers of ten off, so any etching, onset or end of growth there is unsure. At 100 °C in rev-vdW-DF2 the cycles don't settle, but swing, and their mean is given. Such swings need the model's uniform layer, and may not be real. Up to 400 °C the film is etched as MoO3 in only some functionals (350 to 400 °C in RPBE), so that may be their error. At 350 °C that gas's vapour pressure is about 1e-16 Pa in rev-vdW-DF2, 1e-20 Pa in r²SCAN+rVV10, 1e-17 Pa in optB88-vdW and 1e-5 Pa in RPBE. Near or below the simulated amounts of O*, DFT's layers rebuild the face or react, so their saturation is unsure, and a real face may go on reacting.", "rev-vdW-DF2": 125.0, "optB88-vdW": 125.0}, {"member": "MoO2(acac)2", "note": "In the model all sites are alike, and each fragment and top has the best place that was found, so on this face every site can act as the step's edge, and the terraces have no paths of their own. As the precursor lands, a ligand already lets go of much of its hold on the metal, so its binding includes that, and its first barriers aren't those of the whole molecule. Whether a search finds such a form is partly chance, and can make similar precursors' binding differ by over 2 eV. The precursor's carbon has no sink in the model's main runs, so any that stays shuts the face, and limits the growth by assumption. A lack of deposition by the precursor alone, or a window's upper end, is therefore no sign that it's stable. In the other limit, if its carbon can also become graphite with no barrier, which may be too easy, the precursor alone first goes on depositing at 500 °C in rev-vdW-DF2. Only bare C atoms and chains become graphite, so any other fragments can jam the face, and delay that by over 100 K. Near or below the simulated amounts of C* and O*, DFT's layers rebuild the face or react, so their saturation is unsure, and a real face may go on reacting.", "rev-vdW-DF2": 0.0, "r²SCAN+rVV10": 0.0, "optB88-vdW": 0.0, "RPBE": 0.0}]}]}